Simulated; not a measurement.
{"property": "energy of slip along a plane", "host": "InAs", "host_structure": "zinc-blende", "slip": "slip by 1/2[1 -1 0] on (1 1 1), in the shuffle set", "series": ["The slip by 1/2[1 -1 0] on (1 1 1), in the shuffle set in zinc-blende crystals", "Slip in zinc-blende InAs"], "definition": "It's the generalised stacking-fault energy: the excess over the perfect crystal, for each unit of area, as the crystal above a plane slips on that below. Its highest value is the unstable fault energy, and isn't a dislocation's Peierls barrier. On the straight path the atoms and the cell relax only along the normal. Its second half mirrors its first. On the free path they also relax sideways, at right angles to the vector. No atom relaxes along the vector, and the plane keeps its smallest cell, so a lower route may exist.", "method": "r²SCAN, with plane waves and PAW, in a leaning periodic cell of 12 atoms with no vacuum, and one slip plane in its 21 Å. The learned potential PET-MAD mapped 165 shifts, up to 1.5 Å to either side of the straight path. Its lowest route gave the free path's starts. The plane waves faded out smoothly about a cutoff of 390 eV, with Gaussian smearing of 0.05 eV, and energies are taken to zero width. It was relaxed on 6×6×1 (generalised) k-points, and its energy is on 11×11×1 (generalised). The DFT code's search for lower electronic states ran on each final structure, and included magnetic ones. HSE06, PBEsol and LDA repeated the highest points as single points on r²SCAN's structures, at 300, 300 and 300 eV. The structures were scaled by 0.996 for PBEsol and 0.986 for LDA, which brings the pure host to that functional's own volume. HSE06 took the coarser mesh, and its energies add r²SCAN's change from that to the finer one. There is no spin–orbit coupling, and no vibration or temperature. Neighbours are listed out to 3.23 Å, or to 1.22 times the nearest one's distance if that is more.", "known_errors": "The energy of slip hasn't been checked against measurements. Cells half as long again moved six curves' tops by 0.3% on average. A search on a wider grid, with about four times the points, found no lower unbroken path for any of 20 curves drawn at random.", "doubts": ["Some of these results are doubtful; see the notes after them."], "geometry_r2SCAN": {"vector_in_the_printed_cells_ang": [2.16, -3.741, 0.0], "its_length_ang": 4.32, "gap_between_the_atomic_planes_ang": 2.645}, "straight_path": {"highest_energy_mJ_per_m2": {"r2SCAN": 869, "HSE06": 907, "PBEsol": 744, "LDA": 777}, "agreement": "The methods agree on the sign. They span 163, or 20% of their mean size.", "its_share_of_the_vector": 0.5, "steepest_slope_r2SCAN_GPa": 6.76, "curve_r2SCAN": {"share_of_the_vector": [0.062, 0.125, 0.188, 0.25, 0.312, 0.375, 0.438, 0.5], "energy_mJ_per_m2": [19.2, 77.1, 174, 309, 476, 656, 808, 869], "restoring_stress_GPa": [1.42, 2.87, 4.31, 5.65, 6.61, 6.5, 4.33, 0.0], "expansion_along_the_normal_ang": [-0.01, -0.02, -0.03, -0.04, -0.05, -0.04, -0.03, -0.02], "gap_on_the_mesh_eV": [1.08, 1.05, 1.0, 0.94, 0.86, 0.74, 0.65, 0.45], "shortest_distance_across_the_plane_ang": ["In–As 2.65", "In–As 2.66", "In–As 2.69", "In–As 2.73", "In–As 2.79", "In–As 2.89", "In–As 3.03", "In–As 3.20"]}, "at_the_highest_point_r2SCAN": {"on_the_coarser_mesh_mJ_per_m2": 868, "nearest_inequivalent_atoms": [{"element": "In", "height_ang": -4.81, "neighbours_ang": "3 As at 2.646, 1 As at 2.663", "bader_charge_e": 0.82}, {"element": "As", "height_ang": -2.14, "neighbours_ang": "1 In at 2.663, 3 In at 2.674", "bader_charge_e": -0.77}, {"element": "In", "height_ang": -1.18, "neighbours_ang": "3 As at 2.674, 2 As at 3.196", "bader_charge_e": 0.87}, {"element": "As", "height_ang": 1.18, "neighbours_ang": "3 In at 2.701, 2 In at 3.196", "bader_charge_e": -0.9}, {"element": "In", "height_ang": 2.22, "neighbours_ang": "1 As at 2.652, 3 As at 2.701", "bader_charge_e": 0.8}, {"element": "As", "height_ang": 4.87, "neighbours_ang": "3 In at 2.643, 1 In at 2.652", "bader_charge_e": -0.83}], "cell_ang": [[4.32, 0.0, 0.0], [2.16, 3.741, 0.0], [-1.08, 1.871, 21.14]], "atoms_ang": ["As 2.160 3.741 1.340", "In 2.160 1.247 2.217", "As 2.160 1.247 4.867", "In 4.320 2.494 5.751", "As 4.320 2.494 8.415", "In 2.160 3.741 9.379", "As 3.240 1.871 11.734", "In 1.080 3.118 12.772", "As 1.080 3.118 15.423", "In 3.240 4.365 16.298", "As 3.240 4.365 18.951", "In 3.240 1.871 19.829"]}}, "free_path": {"highest_energy_mJ_per_m2": {"r2SCAN": 778, "HSE06": 822, "PBEsol": 660, "LDA": 687}, "agreement": "The methods agree on the sign. They span 162, or 22% of their mean size.", "its_share_of_the_vector": 0.5, "curve_r2SCAN": {"share_of_the_vector": [0.062, 0.125, 0.188, 0.25, 0.312, 0.375, 0.438, 0.5, 0.562, 0.625, 0.688, 0.75, 0.812, 0.875, 0.938], "energy_mJ_per_m2": [19.2, 76.5, 171, 299, 452, 608, 731, 778, 731, 608, 452, 299, 171, 76.5, 19.2], "restoring_stress_GPa": [1.42, 2.83, 4.15, 5.28, 5.89, 5.44, 3.37, 0.0, -3.37, -5.44, -5.89, -5.28, -4.15, -2.83, -1.42], "expansion_along_the_normal_ang": [-0.01, -0.02, -0.03, -0.06, -0.08, -0.11, -0.14, -0.14, -0.14, -0.11, -0.08, -0.06, -0.03, -0.02, -0.01], "move_to_the_side_ang": [-0.01, -0.05, -0.11, -0.18, -0.28, -0.42, -0.54, -0.58, -0.54, -0.42, -0.28, -0.18, -0.11, -0.05, -0.01], "gap_on_the_mesh_eV": [1.08, 1.05, 1.0, 0.95, 0.88, 0.8, 0.61, 0.35, 0.61, 0.8, 0.88, 0.95, 1.0, 1.05, 1.08], "shortest_distance_across_the_plane_ang": ["In–As 2.65", "In–As 2.66", "In–As 2.69", "In–As 2.73", "In–As 2.78", "In–As 2.87", "In–As 2.99", "In–As 3.15", "In–As 2.99", "In–As 2.87", "In–As 2.78", "In–As 2.73", "In–As 2.69", "In–As 2.66", "In–As 2.65"]}, "at_the_highest_point_r2SCAN": {"on_the_coarser_mesh_mJ_per_m2": 778, "nearest_inequivalent_atoms": [{"element": "In", "height_ang": -4.73, "neighbours_ang": "2 As at 2.644, 1 As at 2.652, 1 As at 2.658", "bader_charge_e": 0.82}, {"element": "As", "height_ang": -2.08, "neighbours_ang": "1 In at 2.626, 1 In at 2.658, 2 In at 2.691", "bader_charge_e": -0.78}, {"element": "In", "height_ang": -1.13, "neighbours_ang": "1 As at 2.626, 2 As at 2.691, 2 As at 3.152", "bader_charge_e": 0.88}, {"element": "As", "height_ang": 1.13, "neighbours_ang": "1 In at 2.654, 2 In at 2.733, 2 In at 3.152", "bader_charge_e": -0.91}, {"element": "In", "height_ang": 2.18, "neighbours_ang": "1 As at 2.648, 1 As at 2.654, 2 As at 2.733", "bader_charge_e": 0.81}, {"element": "As", "height_ang": 4.82, "neighbours_ang": "4 In at 2.645", "bader_charge_e": -0.83}], "cell_ang": [[4.32, 0.0, 0.0], [2.16, 3.741, 0.0], [-1.581, 1.581, 21.023]], "atoms_ang": ["As 2.314 3.830 1.397", "In 2.314 1.336 2.277", "As 2.342 1.352 4.925", "In 4.506 2.602 5.811", "As 4.323 2.496 8.460", "In 2.123 3.720 9.411", "As 2.838 1.638 11.668", "In 0.629 2.857 12.719", "As 0.733 2.917 15.364", "In 2.893 4.164 16.241", "As 2.895 4.165 18.891", "In 2.894 1.671 19.772"]}}, "perfect_crystal_r2SCAN": {"space_group": "F-43m (216)", "unstrained_cell_to_which_the_indices_refer": {"a_ang": 6.109, "b_ang": 6.109, "c_ang": 6.109, "alpha": 90.0, "beta": 90.0, "gamma": 90.0}, "bulk_modulus_at_fixed_shape_and_sites_GPa": 57, "unstrained_gap_eV": 0.09, "atoms": [{"element": "As", "neighbours_ang": "4 In at 2.645", "bader_charge_e": -0.84}, {"element": "In", "neighbours_ang": "4 As at 2.645", "bader_charge_e": 0.84}]}, "notes_on_the_results": {"doubts": ["In HSE06 the DFT code warned of gap_may_close. That is a numerical caution on a cell with little or no gap, and not a finding."]}, "run_times": ["r²SCAN relaxation of the perfect crystal, in the DFT code (2 atoms): 10 s on 8 vCPUs (AMD EPYC).", "a search of paths of slip on the learned potential PET-MAD (8 atoms): 21 s on 16 vCPUs (Intel Xeon).", "r²SCAN single points of the perfect crystal, in the DFT code (12 atoms): 20 s on 8 vCPUs (Intel Xeon).", "r²SCAN relaxations and single points along a slip, in the DFT code, 3 runs (12 atoms): 116 to 1,029 s each on 16 vCPUs (Intel Xeon, Intel Xeon 6975P-C).", "HSE06 single points on r²SCAN's structures, in the DFT code (12 atoms): 202 s on 16 vCPUs (AMD EPYC 9755).", "PBEsol search for the perfect crystal's volume, in the DFT code (2 atoms): 4 s on 8 vCPUs (AMD EPYC).", "PBEsol single points on r²SCAN's structures, in the DFT code (12 atoms): 86 s on 16 vCPUs (Intel Xeon Platinum 8488C).", "LDA search for the perfect crystal's volume, in the DFT code (2 atoms): 4 s on 8 vCPUs (AMD EPYC).", "LDA single points on r²SCAN's structures, in the DFT code (12 atoms): 76 s on 16 vCPUs (Intel Xeon 6975P-C)."]}